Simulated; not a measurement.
{"material": "Fd-3m LaRu₂(110) on Pnma YF₃(010)", "family": "metals on semiconductors and insulators", "design": {"substrate": "YF3", "film": "LaRu2", "fit": 1}, "method": "One abrupt interface between two stoichiometric slabs in vacuum, at 0 K, with the film strained to the substrate. Indices are on the axes of each space group's standard setting. Each crystal was relaxed beforehand in r²SCAN+rVV10 in VASP. The learned potential PET-MAD ranked its faces and endings, and with D3 chose the arrangement, and but for magnetic metals and some other magnets set the film's thinning and inner displacements and each slab's far face, which DFT holds as they are. r²SCAN+rVV10 in our DFT code (PAW, 480 eV, dipole correction) relaxed up to 6 Å on each side of the interface, and the same atoms of each slab alone, for up to three pairs of endings. The values are those of the pair with the highest work of separation less the cost of its two cuts, which is the potential's less what the bare slabs gain in DFT. Band edges are those of the unstrained bulk crystals in HSE06, plus any spin–orbit shift from r²SCAN in VASP, lined up by the atoms' potentials in each slab's middle, and followed to the interface along any field there.", "check_against_measurements": {"summary": "The barriers were compared with published measurements on 249 pairs, whatever face was measured and with a pair's two barriers related by its measured gap, and were 0.45 eV off for electrons and 0.53 for holes (root mean square), with the largest misses on wide gaps. Their differences between two substrates under one metal beat predicting none, though for electrons only narrowly without the gaps of over 5 eV, but those between two metals on one substrate didn't: they were 0.44 eV off against 0.38, though 70% of those measured at 0.2 eV or more had the right sign. The works were compared with those of 62 pairs, mostly from liquid drops on ceramics or glass and then raised by 28% (the median by which the solid metals' calculated surface energies exceed their liquids' measured surface tensions), and were 0.76 J/m² too high on average, most of all on nitrides, SiC and diamond, and their differences were worse than predicting none (1.04 against 0.54 J/m²). The dipole is unchecked. Where two metals' barriers were calculated to differ by 0.65 eV or more, the measured difference was typically a third of that, so a ranking of metals is the calculation's, and may not hold in real contacts. The 25 electron barriers that were calculated at 0.6 eV or less, with 1.5 eV or more for holes, were 0.5 eV too low on average. About a fifth of the library was added after this comparison: most of its magnets, ordered alloys and semimetals, every crystal of over 24 atoms, and those with Pr, Nd or a noble gas. Eleven electron barriers with those metals, seven of them Cr's, were then 0.77 eV off, or 0.43 without Cr on BN, which was 2.2 eV too low. Three more were stopped unfinished.", "properties": {"electron barrier": {"bar": "missed, with an error in a change of substrate of 0.63 eV, against a bar of 0.40 and 1.31 for predicting no change", "least_change_taken_as_resolved": "0.65 eV"}, "hole barrier": {"bar": "missed, with an error in a change of substrate of 0.80 eV, against a bar of 0.40 and 1.71 for predicting no change", "least_change_taken_as_resolved": "0.8 eV"}}, "failed": {"a barrier's change between two metals on one substrate": "an error of 0.44 eV, against a bar of 0.40 and 0.38 for predicting no change", "work of separation": "an error in a change of 1.04 J/m², against a bar of 0.45 and 0.54 for predicting no change"}}, "known_limit": "Against measurements of liquid metals on crystals with a gap, this method's works of separation did worse than predicting no change. They are those of ideal, clean faces, and can be many times the measured ones, above all on diamond, SiC and nitrides.", "warnings": ["Nothing tests how far the two crystals would react in time, or whether this interface could be grown. Other faces, endings or oxygen contents can give very different values."], "substrate": {"formula": "YF3", "space_group": "Pnma", "lattice_lengths_A": [6.37, 6.835, 4.34], "face": "(010)", "cells_in_the_ending": 1, "outer_planes_before_relaxing": "F₂, Y₂F₂ at 1.3 Å, F₂ at 2.6 Å", "on_the_relaxed_bare_face": "each element's outermost atom lies at a depth of 0.0 Å for F and 1.3 Å for Y", "hse06_gap_eV": 10.31, "r2scan_rvv10_gap_without_spin_orbit_coupling_eV": 8.72, "spin_orbit_coupling_included": true, "bare_ionisation_energy_eV": 10.79, "bare_electron_affinity_eV": 0.48}, "film": {"formula": "LaRu2", "space_group": "Fd-3m", "lattice_lengths_A": [7.657, 7.657, 7.657], "face": "(110)", "cells_in_the_ending": 1, "outer_planes_before_relaxing": "Ru₂, La₂Ru₂ at 1.4 Å, Ru₂ at 2.7 Å", "on_the_relaxed_bare_face": "each element's outermost atom lies at a depth of 0.0 Å for Ru and 0.5 Å for La", "note": "The lattice lengths are the unstrained crystal's, and the bare levels the strained film's.", "bare_work_function_eV": 3.72}, "fit": "2 cells of LaRu₂(110) on 3 of YF₃(010), with [001] along [101], in 82.9 Å² and 204 atoms; the film is strained by +1.9% and −1.8% in the plane and +0.0% along its normal", "values": {"electron_barrier_eV": 2.95, "hole_barrier_eV": 7.36, "work_of_separation_J_per_m2": 0.77, "shortest_distance_across_A": 2.26, "interface_dipole_eV": 0.29}, "standard_errors": {}, "definitions": {"electron_barrier_eV": "The substrate's conduction edge less the Fermi level.", "hole_barrier_eV": "The Fermi level less the substrate's valence edge.", "work_of_separation_J_per_m2": "The energy to part the interface into two relaxed slabs, with the film still strained.", "shortest_distance_across_A": "The shortest distance between an atom of the substrate and one of the film.", "interface_dipole_eV": "How far joining raises the film's levels against the substrate's, from where a common vacuum level puts them."}, "search": ["the learned potential PET-MAD, with D3's dispersion, relaxed 32 placings of 3 pairs of endings, and has a work of separation of 0.85 J/m² for this one", "YF₃ ends, before relaxing and in one cell of its face, in F₂, Y₂F₂ at 1.3 Å, F₂ at 2.6 Å", "LaRu₂ ends, before relaxing and in one cell of its face, in Ru₂, La₂Ru₂ at 1.4 Å, Ru₂ at 2.7 Å"], "other_endings": ["in the same DFT with LaRu₂ ending in Ru, La₂Ru₂ at 1.4 Å, Ru₂ at 2.7 Å (the cut goes through a plane of Ru₂, and leaves it partly filled, with Ru), which ranks 0.07 J/m² behind: electron barrier 2.71 eV, hole barrier 7.60 eV, dipole +0.10 eV and work of separation 0.69 J/m², with a bare work function of 3.30 eV for LaRu₂ and Ru–F nearest across (its joined cell's furthest atom, of Ru, moved 0.76 Å)", "in the same DFT with LaRu₂ ending in La₂Ru₂, Ru₂ at 1.4 Å, La₂Ru₂ at 2.7 Å, which ranks 0.13 J/m² behind: electron barrier 3.15 eV, hole barrier 7.16 eV, dipole −0.84 eV and work of separation 0.64 J/m², with a bare work function of 2.79 eV for LaRu₂ and La–F nearest across (its joined cell's furthest atom, of Y, moved 1.10 Å)"], "bonding": "shortest distance across 2.26 Å (Ru–F, the film's atom first); contacts within 1.17 times their covalent radii and 0.7 Å of both atoms' shortest: Ru–F 1.2 per nm² at 2.26 Å, La–F 4.8 per nm² at 2.52–2.72 Å", "structure": {"cell_A": [[4.34, 6.37, 0.0], [-8.679, 6.37, 0.0], [0.0, 0.0, 48.0]], "symbols": "F F Y Y F F F F F F Y Y F F F F F F Y Y F F F F F F Y Y F F F F F F Y Y F F F F F F Y Y F F F F F F Y Y F F F F F F Y Y F F F F F F Y Y F F F F F F Y Y F F F F F F Y Y F F F F F F Y Y F F F F F F Y Y F F F F F F Y Y F F F F F F Y Y F F F F F F Y Y F F F F F F Y Y F F F F F F Y Y F F F F La La Ru Ru Ru Ru La La Ru Ru Ru Ru La La Ru Ru Ru Ru La La Ru Ru Ru Ru La La Ru Ru Ru Ru La La Ru Ru Ru Ru La La Ru Ru Ru Ru La La Ru Ru Ru Ru La La Ru Ru Ru Ru La La Ru Ru Ru Ru", "substrate_atoms": 144, "positions_from_the_learned_potential_A": [[-1.57, 10.56, 7.11], [-0.6, 7.38, 7.11], [-4.68, 5.56, 8.38], [-1.83, 8.74, 8.38], [-3.89, 9.69, 8.33], [-2.61, 6.5, 8.33], [-0.55, 7.42, 9.69], [-1.62, 10.61, 9.69], [-3.82, 11.7, 10.53], [-2.69, 8.51, 10.53], [-4.07, 7.21, 11.82], [-2.45, 10.39, 11.82], [-0.37, 9.42, 11.83], [-6.14, 6.23, 11.83], [-2.68, 8.5, 13.11], [-3.83, 11.68, 13.11], [-1.66, 10.61, 13.97], [-0.51, 7.43, 13.97], [-4.61, 5.54, 15.25], [-1.9, 8.72, 15.25], [-3.97, 9.69, 15.25], [-2.54, 6.5, 15.25], [-0.51, 7.43, 16.53], [-1.66, 10.61, 16.53], [-3.83, 11.68, 17.39], [-2.68, 8.5, 17.39], [-4.07, 7.2, 18.67], [-2.44, 10.39, 18.67], [-0.37, 9.42, 18.67], [-6.14, 6.24, 18.67], [-2.68, 8.5, 19.94], [-3.83, 11.68, 19.94], [-1.66, 10.61, 20.81], [-0.51, 7.43, 20.81], [-4.6, 5.52, 22.05], [-1.91, 8.71, 22.06], [-3.97, 9.68, 22.12], [-2.54, 6.51, 22.11], [-0.53, 7.42, 23.4], [-1.64, 10.59, 23.43], [-3.79, 11.68, 24.23], [-2.71, 8.52, 24.3], [-4.06, 7.18, 25.5], [-2.47, 10.39, 25.54], [-0.41, 9.41, 25.64], [-6.11, 6.22, 25.69], [-2.78, 8.55, 26.9], [-3.94, 11.66, 26.72], [2.77, 4.19, 7.11], [-4.94, 7.38, 7.11], [-4.68, 11.93, 8.38], [-6.17, 8.74, 8.38], [0.45, 3.32, 8.33], [-6.95, 6.5, 8.33], [-4.89, 7.42, 9.69], [2.72, 4.24, 9.69], [0.52, 5.33, 10.53], [-7.03, 8.51, 10.53], [0.27, 0.84, 11.82], [1.89, 4.02, 11.82], [-4.71, 9.42, 11.83], [2.54, 6.23, 11.83], [-7.02, 8.5, 13.11], [0.51, 5.31, 13.11], [2.68, 4.24, 13.97], [-4.85, 7.43, 13.97], [-4.61, 11.91, 15.25], [-6.24, 8.72, 15.25], [0.37, 3.32, 15.25], [-6.88, 6.5, 15.25], [-4.85, 7.43, 16.53], [2.68, 4.24, 16.53], [0.51, 5.31, 17.39], [-7.02, 8.5, 17.39], [0.27, 0.83, 18.67], [1.9, 4.02, 18.67], [-4.71, 9.42, 18.67], [2.54, 6.24, 18.67], [-7.02, 8.5, 19.94], [0.51, 5.31, 19.94], [2.68, 4.24, 20.81], [-4.85, 7.43, 20.81], [-4.61, 11.89, 22.04], [-6.25, 8.7, 22.05], [0.37, 3.31, 22.12], [-6.87, 6.49, 22.11], [-4.85, 7.41, 23.4], [2.68, 4.21, 23.4], [0.5, 5.32, 24.25], [-7.02, 8.44, 24.27], [0.22, 0.82, 25.48], [1.86, 4.0, 25.48], [-4.79, 9.37, 25.64], [2.54, 6.23, 25.5], [-7.21, 8.51, 26.83], [0.6, 5.37, 26.82], [-1.57, 4.19, 7.11], [-0.6, 1.01, 7.11], [-0.34, 5.56, 8.38], [-1.83, 2.38, 8.38], [-3.89, 3.32, 8.33], [1.73, 6.5, 8.33], [-0.55, 1.05, 9.69], [-1.62, 4.24, 9.69], [-3.82, 5.33, 10.53], [-2.69, 2.14, 10.53], [0.27, 7.21, 11.82], [-2.45, 4.02, 11.82], [-0.37, 3.05, 11.83], [-1.8, 6.23, 11.83], [-2.68, 2.13, 13.11], [-3.83, 5.31, 13.11], [-1.66, 4.24, 13.97], [-0.51, 1.06, 13.97], [-0.27, 5.54, 15.25], [-1.9, 2.35, 15.25], [-3.97, 3.32, 15.25], [1.8, 6.5, 15.25], [-0.51, 1.06, 16.53], [-1.66, 4.24, 16.53], [-3.83, 5.31, 17.39], [-2.68, 2.13, 17.39], [0.27, 7.2, 18.67], [-2.44, 4.02, 18.67], [-0.37, 3.05, 18.67], [-1.8, 6.24, 18.67], [-2.68, 2.13, 19.94], [-3.83, 5.31, 19.94], [-1.66, 4.24, 20.81], [-0.51, 1.06, 20.81], [-0.26, 5.53, 22.05], [-1.91, 2.34, 22.03], [-3.98, 3.31, 22.1], [1.81, 6.49, 22.11], [-0.52, 1.05, 23.38], [-1.66, 4.25, 23.35], [-3.81, 5.32, 24.25], [-2.71, 2.16, 24.19], [0.33, 7.23, 25.5], [-2.41, 4.02, 25.46], [-0.35, 3.11, 25.48], [-1.74, 6.27, 25.63], [-2.51, 2.17, 26.67], [-3.76, 5.3, 26.77], [0.75, 5.74, 40.89], [-3.13, 5.21, 40.68], [-1.27, 10.07, 40.41], [0.84, 8.53, 40.35], [-1.25, 7.68, 39.2], [-1.34, 2.93, 39.29], [-3.96, 3.79, 37.8], [1.43, 6.9, 37.8], [-1.24, 5.33, 38.15], [-3.52, 7.01, 38.04], [-1.33, 2.99, 36.57], [-1.39, 7.69, 36.57], [0.2, 5.38, 35.23], [-3.06, 5.38, 35.23], [-1.43, 10.15, 35.22], [0.74, 8.57, 35.23], [-1.43, 7.77, 33.87], [-1.43, 2.99, 33.87], [-4.15, 3.79, 32.45], [1.22, 6.9, 32.49], [-1.48, 5.4, 32.34], [-3.52, 6.94, 32.42], [-1.29, 3.24, 31.17], [-1.49, 7.63, 31.05], [0.34, 5.47, 29.32], [-3.15, 5.19, 29.21], [-1.44, 10.26, 29.82], [0.84, 8.41, 29.87], [-1.17, 8.18, 28.65], [-1.5, 3.12, 28.74], [-3.59, 8.93, 40.89], [1.21, 2.03, 40.68], [3.07, 6.88, 40.41], [-3.5, 11.72, 40.35], [-5.59, 10.87, 39.2], [-5.68, 6.11, 39.29], [0.38, 0.6, 37.8], [-2.91, 10.09, 37.8], [-5.58, 8.51, 38.15], [0.81, 3.82, 38.04], [-5.67, 6.18, 36.57], [2.95, 4.51, 36.57], [-4.14, 8.57, 35.23], [1.28, 2.2, 35.23], [2.91, 6.97, 35.22], [-3.6, 11.76, 35.23], [2.91, 4.58, 33.87], [-5.77, 6.18, 33.87], [0.14, 0.63, 32.48], [-3.12, 10.1, 32.5], [-5.84, 8.64, 32.37], [0.79, 3.75, 32.36], [-5.63, 6.45, 31.3], [2.85, 4.5, 31.02], [-4.08, 8.64, 29.32], [1.16, 2.09, 29.31], [2.84, 7.04, 29.81], [-3.33, 11.67, 29.98], [3.43, 5.1, 28.63], [-5.5, 6.54, 28.85]], "relaxed_positions_A": [[-1.57, 10.56, 7.11], [-0.6, 7.38, 7.11], [-4.68, 5.56, 8.38], [-1.83, 8.74, 8.38], [-3.89, 9.69, 8.33], [-2.61, 6.5, 8.33], [-0.55, 7.42, 9.69], [-1.62, 10.61, 9.69], [-3.82, 11.7, 10.53], [-2.69, 8.51, 10.53], [-4.07, 7.21, 11.82], [-2.45, 10.39, 11.82], [-0.37, 9.42, 11.83], [-6.14, 6.23, 11.83], [-2.68, 8.5, 13.11], [-3.83, 11.68, 13.11], [-1.66, 10.61, 13.97], [-0.51, 7.43, 13.97], [-4.61, 5.54, 15.25], [-1.9, 8.72, 15.25], [-3.97, 9.69, 15.25], [-2.54, 6.5, 15.25], [-0.51, 7.43, 16.53], [-1.66, 10.61, 16.53], [-3.83, 11.68, 17.39], [-2.68, 8.5, 17.39], [-4.07, 7.2, 18.67], [-2.44, 10.39, 18.67], [-0.37, 9.42, 18.67], [-6.14, 6.24, 18.67], [-2.68, 8.5, 19.94], [-3.83, 11.68, 19.94], [-1.66, 10.61, 20.81], [-0.51, 7.43, 20.81], [-4.62, 5.54, 22.08], [-1.9, 8.72, 22.09], [-3.97, 9.69, 22.09], [-2.55, 6.52, 22.08], [-0.54, 7.43, 23.38], [-1.65, 10.59, 23.39], [-3.79, 11.69, 24.18], [-2.72, 8.52, 24.27], [-4.08, 7.17, 25.54], [-2.47, 10.38, 25.53], [-0.41, 9.42, 25.6], [-6.15, 6.21, 25.61], [-2.84, 8.58, 26.87], [-3.96, 11.63, 26.66], [2.77, 4.19, 7.11], [-4.94, 7.38, 7.11], [-4.68, 11.93, 8.38], [-6.17, 8.74, 8.38], [0.45, 3.32, 8.33], [-6.95, 6.5, 8.33], [-4.89, 7.42, 9.69], [2.72, 4.24, 9.69], [0.52, 5.33, 10.53], [-7.03, 8.51, 10.53], [0.27, 0.84, 11.82], [1.89, 4.02, 11.82], [-4.71, 9.42, 11.83], [2.54, 6.23, 11.83], [-7.02, 8.5, 13.11], [0.51, 5.31, 13.11], [2.68, 4.24, 13.97], [-4.85, 7.43, 13.97], [-4.61, 11.91, 15.25], [-6.24, 8.72, 15.25], [0.37, 3.32, 15.25], [-6.88, 6.5, 15.25], [-4.85, 7.43, 16.53], [2.68, 4.24, 16.53], [0.51, 5.31, 17.39], [-7.02, 8.5, 17.39], [0.27, 0.83, 18.67], [1.9, 4.02, 18.67], [-4.71, 9.42, 18.67], [2.54, 6.24, 18.67], [-7.02, 8.5, 19.94], [0.51, 5.31, 19.94], [2.68, 4.24, 20.81], [-4.85, 7.43, 20.81], [-4.62, 11.9, 22.07], [-6.24, 8.71, 22.09], [0.37, 3.32, 22.1], [-6.89, 6.5, 22.07], [-4.87, 7.41, 23.38], [2.67, 4.22, 23.37], [0.5, 5.33, 24.22], [-7.03, 8.44, 24.23], [0.22, 0.82, 25.48], [1.84, 3.99, 25.49], [-4.82, 9.36, 25.54], [2.54, 6.21, 25.46], [-7.26, 8.52, 26.82], [0.57, 5.34, 26.79], [-1.57, 4.19, 7.11], [-0.6, 1.01, 7.11], [-0.34, 5.56, 8.38], [-1.83, 2.38, 8.38], [-3.89, 3.32, 8.33], [1.73, 6.5, 8.33], [-0.55, 1.05, 9.69], [-1.62, 4.24, 9.69], [-3.82, 5.33, 10.53], [-2.69, 2.14, 10.53], [0.27, 7.21, 11.82], [-2.45, 4.02, 11.82], [-0.37, 3.05, 11.83], [-1.8, 6.23, 11.83], [-2.68, 2.13, 13.11], [-3.83, 5.31, 13.11], [-1.66, 4.24, 13.97], [-0.51, 1.06, 13.97], [-0.27, 5.54, 15.25], [-1.9, 2.35, 15.25], [-3.97, 3.32, 15.25], [1.8, 6.5, 15.25], [-0.51, 1.06, 16.53], [-1.66, 4.24, 16.53], [-3.83, 5.31, 17.39], [-2.68, 2.13, 17.39], [0.27, 7.2, 18.67], [-2.44, 4.02, 18.67], [-0.37, 3.05, 18.67], [-1.8, 6.24, 18.67], [-2.68, 2.13, 19.94], [-3.83, 5.31, 19.94], [-1.66, 4.24, 20.81], [-0.51, 1.06, 20.81], [-0.27, 5.55, 22.09], [-1.9, 2.36, 22.06], [-3.98, 3.33, 22.06], [1.8, 6.5, 22.08], [-0.53, 1.05, 23.36], [-1.67, 4.27, 23.33], [-3.83, 5.32, 24.22], [-2.74, 2.16, 24.15], [0.32, 7.23, 25.55], [-2.42, 4.02, 25.46], [-0.36, 3.1, 25.4], [-1.77, 6.28, 25.54], [-2.45, 2.13, 26.6], [-3.73, 5.29, 26.75], [0.85, 5.64, 40.85], [-3.03, 5.11, 40.63], [-1.17, 9.97, 40.37], [0.95, 8.44, 40.3], [-1.15, 7.58, 39.15], [-1.24, 2.83, 39.24], [-3.86, 3.69, 37.76], [1.53, 6.8, 37.75], [-1.14, 5.23, 38.1], [-3.42, 6.91, 38.0], [-1.23, 2.89, 36.53], [-1.29, 7.59, 36.52], [0.3, 5.28, 35.18], [-2.96, 5.28, 35.18], [-1.33, 10.06, 35.18], [0.84, 8.47, 35.18], [-1.33, 7.67, 33.82], [-1.33, 2.89, 33.82], [-4.07, 3.71, 32.43], [1.29, 6.9, 32.47], [-1.4, 5.35, 32.29], [-3.37, 6.83, 32.33], [-1.13, 3.28, 31.14], [-1.47, 7.65, 30.97], [0.42, 5.53, 29.29], [-3.07, 5.27, 29.18], [-1.36, 10.23, 29.78], [0.87, 8.49, 29.8], [-1.08, 8.13, 28.55], [-1.53, 3.08, 28.71], [-3.49, 8.83, 40.85], [1.31, 1.93, 40.63], [3.17, 6.78, 40.37], [-3.39, 11.62, 40.3], [-5.48, 10.77, 39.15], [-5.58, 6.01, 39.24], [0.48, 0.5, 37.76], [-2.81, 9.99, 37.75], [-5.48, 8.41, 38.1], [0.92, 3.72, 38.0], [-5.57, 6.08, 36.53], [3.05, 4.41, 36.52], [-4.04, 8.47, 35.18], [1.38, 2.1, 35.18], [3.01, 6.87, 35.18], [-3.5, 11.66, 35.18], [3.01, 4.48, 33.82], [-5.67, 6.08, 33.82], [0.24, 0.55, 32.49], [-3.03, 10.05, 32.5], [-5.75, 8.55, 32.34], [0.99, 3.72, 32.24], [-5.47, 6.46, 31.22], [2.89, 4.51, 30.92], [-3.91, 8.75, 29.36], [1.34, 2.09, 29.34], [2.95, 7.08, 29.79], [-3.37, 11.62, 30.01], [3.45, 5.22, 28.52], [-5.58, 6.32, 28.85]], "largest_force_eV_per_A": 0.077}, "run_times": ["structure search with the learned potential PET-MAD and D3 (204 atoms): 629 s on 16 vCPUs (AMD EPYC).", "r²SCAN+rVV10 potentials and edges of a bulk crystal in our DFT code (16 atoms): 5 s on 16 vCPUs (AMD EPYC).", "HSE06 band edges of a bulk crystal in our DFT code (16 atoms): 9 s on 16 vCPUs (Intel Xeon).", "r²SCAN+rVV10 relaxation of a slab in our DFT code, 8 runs (60 to 204 atoms): 106 to 3,357 s each on 16 vCPUs (AMD EPYC, Intel Xeon).", "r²SCAN+rVV10 single point of a slab in our DFT code, 3 runs (204 atoms): 281 to 363 s each on 60 vCPUs (AMD EPYC, Intel Xeon).", "r²SCAN+rVV10 single point of a slab in our DFT code, 4 runs (60 to 144 atoms): 84 to 211 s each on 16 vCPUs (AMD EPYC, Intel Xeon)."]}